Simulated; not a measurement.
{"material": "A monolayer of CuInP₂S₆, of CuInP₂S₆'s type, with added electrons or holes", "series": ["A monolayer of CuInP₂S₆, of CuInP₂S₆'s type: the density of added electrons changes"], "method": "Plane-wave PAW DFT in VASP, for free-standing layers, in r²SCAN+rVV10, PBEsol, PBEsol with spin–orbit coupling and LDA at 600 eV and 15×15 k-points. Each method's structures were relaxed with no field or carriers, and their atoms are held, so only the electrons respond. Electrons are added, or for a negative density taken away, with Fermi–Dirac fillings at 300 K and a truncated Coulomb interaction. So their field is the same on both sides, as between two distant, equal gates. A point is null where that field would pull the electrons out into the vacuum. Energies are the electrons' free energies. There is no magnetism, and spin–orbit coupling only where it's named, though it can decide which valleys the carriers fill. VASP's BRMIX warning comes at the first mixing, since the runs start from neutral atoms. At +1 and +3×10¹³ electrons/cm² the carriers can fill light pockets, so all but the energies are from 27×27 k-points. Each layer's type of structure is assumed, and it may never have been made in that form. The FFT grids are set by hand, so that compared runs share them, and VASP warns wherever one is under its accurate size.", "definitions": "The cell is hexagonal, with 10 atoms. The polar shift is the height of the mobile ion (Cu or Ag) over the middle of the chalcogens' two planes. The top of the reversal is the highest point of the path by which every cell reverses at once, with the lattice held and with no field or carriers. The opposite polarity is the polar form's mirror image, with the opposite steps. The potential's step is the electrostatic potential in the vacuum above less that below, and so is positive where the dipole points up. With carriers, each side's sloping potential is carried on to the plane midway between the outermost atoms. Each list runs over the stated points.", "known_errors": ["The response to carriers wasn't checked against measurements in these layers.", "With the atoms held, the lattice's own response is missing."], "added_electrons_1e13_per_cm2": [-10, -3, -1, 0, 1, 3], "polar form": {"potential's_step_mV": {"r²SCAN+rVV10": [549.0, 528.2, 506.0, 484.7, 475.0, 455.9], "PBEsol": [466.7, 451.1, 433.4, 416.0, 407.6, 391.3], "PBEsol with spin–orbit coupling": [468.0, 452.3, 433.8, 415.7, 407.3, 390.9], "LDA": [455.0, 438.8, 416.5, 397.3, 390.8, 377.6]}, "Fermi_level_over_the_carriers'_band_edge_meV": {"r²SCAN+rVV10": [-84.0, -15.0, 13.0, null, 73.0, 193.0], "PBEsol": [-77.0, -26.0, 7.0, null, 86.0, 221.0], "PBEsol with spin–orbit coupling": [-88.0, -39.0, -7.0, null, 85.0, 221.0], "LDA": [-97.0, -42.0, -2.0, null, 86.0, 218.0]}}, "energies_meV_per_cell": {"the top of the reversal over the polar form": {"r²SCAN+rVV10": [57.19, 180.63, 223.47, 246.04, 244.42, 239.15], "PBEsol": [44.33, 158.93, 197.45, 217.54, 216.62, 212.11], "LDA": [38.52, 157.02, 195.11, 214.53, 211.27, 202.02]}}, "r²SCAN+rVV10_structure_of_the_polar_form": {"cell_A": [[5.2712, -3.0433, 0.0], [5.2712, 3.0433, 0.0], [0.0, 0.0, 18.0]], "fractional_positions": {"Cu": "0.3333 0.3333 0.5757", "In": "0.6667 0.6667 0.4865", "P": "0.0000 0.0000 0.5597; 0.0000 0.0000 0.4358", "S": "0.9728 0.3347 0.5934; 0.6720 0.3112 0.4068; 0.6925 0.9728 0.5934; 0.0168 0.6720 0.4068; 0.3347 0.6925 0.5934; 0.3112 0.0168 0.4068"}}, "run_times": ["r²SCAN+rVV10 relaxation in VASP, 3 runs (10 atoms): 706 to 843 s each on 32 vCPUs (AMD EPYC, Intel Xeon).", "r²SCAN+rVV10 relaxation in VASP, 5 runs (10 atoms): 293 to 1,856 s each on 16 vCPUs (AMD EPYC, Intel Xeon).", "r²SCAN+rVV10 elastic band in VASP, 3 runs (10 atoms): 1,975 to 3,254 s each on 32 vCPUs (AMD EPYC).", "r²SCAN+rVV10 single point with carriers in VASP, 13 runs (10 atoms): 221 to 1,015 s each on 32 vCPUs (AMD EPYC, Intel Xeon).", "single point with carriers in VASP, with no result as it ran out of memory, 7 runs: 13 to 34 s each on 32 vCPUs (AMD EPYC).", "r²SCAN+rVV10 single point with carriers in VASP (10 atoms): 2,120 s on 60 vCPUs (Intel Xeon).", "PBEsol relaxation in VASP, 5 runs (10 atoms): 250 to 1,924 s each on 8 vCPUs (AMD EPYC, Intel Xeon).", "PBEsol relaxation in VASP, 2 runs (10 atoms): 741 to 1,503 s each on 16 vCPUs (AMD EPYC).", "PBEsol elastic band in VASP, 3 runs (10 atoms): 954 to 1,857 s each on 32 vCPUs (AMD EPYC, Intel Xeon).", "PBEsol single point with carriers in VASP, 8 runs (10 atoms): 127 to 674 s each on 32 vCPUs (AMD EPYC, Intel Xeon).", "PBEsol single point with carriers in VASP, 6 runs (10 atoms): 674 to 1,035 s each on 60 vCPUs (Intel Xeon).", "PBEsol single point with carriers and spin–orbit coupling in VASP, 8 runs (10 atoms): 1,299 to 5,758 s each on 32 vCPUs (AMD EPYC, Intel Xeon).", "LDA relaxation in VASP, 4 runs (10 atoms): 299 to 1,543 s each on 8 vCPUs (AMD EPYC).", "LDA relaxation in VASP, 3 runs (10 atoms): 432 to 895 s each on 16 vCPUs (AMD EPYC).", "LDA elastic band in VASP, 3 runs (10 atoms): 1,183 to 1,837 s each on 32 vCPUs (AMD EPYC, Intel Xeon).", "LDA single point with carriers in VASP, 14 runs (10 atoms): 88 to 1,316 s each on 32 vCPUs (AMD EPYC, Intel Xeon)."]}